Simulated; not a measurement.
{"formula": "La5Al3", "space_group": "I4/mcm", "property": "a calculation that gave no result", "of": {"calculation": "the spins' linear response", "settings": {"transition": "Curie", "functional": "r2SCAN"}}, "method": {"name": "the spins' linear response, for the crystal as relaxed in r²SCAN", "program": "dft"}, "caution": "The crystal's structure or ground state is in some doubt; see the notes after the results.", "structure": {"cell": {"a": 12.77, "c": 5.974}, "sites": [["La", "4b", 0, 0.5, 0.25], ["La", "16k", 0.0869, 0.2202, 0], ["Al", "4a", 0, 0, 0.25], ["Al", "8h", 0.16, 0.66, 0]], "relaxed_in": "r²SCAN", "starting_structure": "a guess, made by putting other elements into another crystal's structure, and relaxing or resizing it with learned potentials"}, "ground_state": {"method": "r²SCAN", "program": "dft", "energy_above_hull_meV_per_atom": 43, "magnetic_order": "ferromagnetic", "kind_of_order_is_decided_in_this_method": false}, "notes_on_the_results": {"notes": ["The calculation in r²SCAN gave no ordering temperature. In this calculation the moments die, so there is nothing to couple.", "The remaining notes are on the crystal's structure and ground state.", "The magnetic order is undecided, since a rougher run with opposed spins, which are slight within the atomic spheres, ended near or below parallel spins and wasn't followed up. DFT often gives a metal weak moments that the real one lacks, so this one's may not be real."]}, "run_times": {"this_calculation": ["r²SCAN single point (16 atoms, 45 k-points, spin-polarised, light settings): 22 s on 4 vCPUs (AMD EPYC)."]}}